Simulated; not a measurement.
{"property": "how strain changes a point defect's energies", "host": "zircon-type HfSiO4", "formula": "HfSiO4", "defect": "B on a site of Si", "symbol": "B_Si", "method": "Plane-wave PAW DFT, in a supercell of 180 sites with one k-point away from Γ, Gaussian smearing of 0.01 eV and no symmetry, at 0 K and without vibrations, dispersion or spin–orbit coupling. Each charge starts from its own lowest site, structure and spin, which a search of many sites, rebonded shapes and random moves had found in r²SCAN and HSE06, without strain and with an older build. HSE06 relaxed the atoms to 0.005 eV/Å without strain, and to 0.01 at each strain of the series. DD-r²SCAN, r²SCAN and HSEsol each moved the atoms again, without strain. Each method has its own lattice and elastic constants, and its cutoff's middle is 510 eV in HSE06, 570 eV in DD-r²SCAN, 570 eV in r²SCAN and 570 eV in HSEsol. DD-r²SCAN is a dielectric-dependent global hybrid on r²SCAN, whose 26.9% of exact exchange is the inverse of r²SCAN's optical permittivity. Each relaxed cell was searched for lower electronic states, with an open shell's net spin held. A strained one starts from the unstrained structure and magnetic order, so another form may come lower under strain. Dipoles come from the stress less the perfect supercell's, averaged over the defect's own symmetry. Charged formation energies have Kumagai and Oba's correction, with r²SCAN's static permittivity and its slope in the strain. Their dipoles take the band edge's own slope, in place of the program's estimated offset.", "known_error": "Against measurements, and as a share of their mean size, HSE06 missed the volumes of 12 dopants in Si, Ge, GaAs and diamond by 20% on average, the pressure shifts of 16 levels in Si, Ge, GaAs and InP by 19%, and the traceless dipoles of 6 defects in Si and diamond by 26%, with every clear sign right. Most of those levels' shifts are largely the band's own. No other host was checked, and so no oxide or nitride.", "definitions": "Strain and stress are positive in tension. The conventional cell's a lies along x and its b in the plane of x and y, and tensors are listed as xx, yy, zz, yz, xz and xy. The elastic dipole is minus the formation energy's slope in the strain, with the atoms' chemical potentials fixed. The relaxation volume is that energy's slope in the pressure, where 1 Å³ is 6.24 meV/GPa. It's the crystal's change of volume at a fixed number of sites. An atom's listed neighbours are only its nearest, and may leave out bonds that are over about a tenth longer. A charged defect's values depend on where its electrons go, and have the Fermi level tied to the valence band's top unless they name the conduction band. Where a strain splits either edge, dipoles and slopes take its mean, while the series takes the highest valence state and the lowest conduction one. Under biaxial strain the crystal is a film on the named plane with a free face, and under uniaxial stress a bar along the named direction with free sides, both by linear elasticity. Slopes are for the printed orientation under each equivalent plane or direction. The series takes at each sign the one that lowers the energy most, as if the defect could turn. Each charge is oriented and turned by itself, so the difference of two charges' printed slopes needn't be a level's. The values hold only for the printed form and its copies under the host's symmetry. Any form on an unlike site or along an unlike bond wasn't strained, though it can lie close in energy and have slopes of the other sign.", "notes": ["By the search it can also take the charge +1, at which it wasn't strained.", "All the methods share a supercell and k-point that needn't have the host's symmetry. Where an unpaired electron has nearly equal orbitals to choose from, that can pick one or turn the dipole.", "r²SCAN has no value for the charge 0, since its spin was shared out differently."], "host_crystal": {"space_group": "I4_1/amd", "a_b_c_Å": {"HSE06": [6.591, 6.591, 5.958], "DD-r²SCAN": [6.552, 6.552, 5.937], "r²SCAN": [6.581, 6.581, 5.971], "HSEsol": [6.547, 6.547, 5.927]}, "volume_per_atom_Å3": {"HSE06": 10.78, "DD-r²SCAN": 10.62, "r²SCAN": 10.78, "HSEsol": 10.58}, "bulk_modulus_GPa": {"HSE06": 231, "DD-r²SCAN": 248, "r²SCAN": 235, "HSEsol": 244}, "elastic_constants_in_HSE06_GPa": {"C11": 438, "C12": 66, "C13": 155, "C33": 507, "C44": 116, "C66": 53}, "band_gap_eV": {"HSE06": 7.24, "DD-r²SCAN": 8.67, "r²SCAN": 5.99, "HSEsol": 7.25}, "gap_under_pressure_meV_per_GPa": {"HSE06": 24.6, "DD-r²SCAN": 24.3, "r²SCAN": 24.8, "HSEsol": 22.5}, "dipole_to_add_per_unit_charge_for_the_conduction_band_in_HSE06_eV": [5.8, 5.8, 5.3, 0.0, 0.0, 0.0]}, "states": [{"charge": 0, "net_spin_μB": 1, "structure_in_HSE06": {"point_group_within_0.04_Å": "m", "in_words": "One B has 3 O at 1.45 to 1.46 Å and 1 O at 1.63 Å, and lies 0.19 Å from a site of Si, which in the perfect crystal has 4 neighbours at a mean 1.62 Å. The largest moments, in μB, are 0.80 on O.", "nearest_atoms_Å": ["B 0.00 0.00 0.00", "O -1.14 -0.10 0.89", "O 1.14 -0.10 0.89", "O 0.00 0.98 -1.07", "O 0.00 -1.31 -0.97"]}, "Bader_charges_and_volumes_in_HSE06": "B +2.42 e and 1.3 Å³; the perfect host's Hf +2.85 e and 9.4 Å³; the perfect host's O -1.54 e and 13.1 Å³; the perfect host's Si +3.30 e and 2.8 Å³", "elastic_dipole_eV": {"HSE06": [-9.7, -3.4, -13.9, 0.8, 0.0, 0.0], "DD-r²SCAN": [-10.2, -2.8, -13.6, 1.2, 0.0, 0.0], "HSEsol": [-10.0, -4.2, -14.6, 0.5, 0.0, 0.0]}, "relaxation_volume_Å3": {"HSE06": -5.6, "DD-r²SCAN": -5.3, "HSEsol": -5.8}, "slopes_of_the_formation_energy": {"meV_per_%_of_biaxial_strain": {"(0 0 1)": {"HSE06": 45, "DD-r²SCAN": 47, "HSEsol": 52}}, "meV_per_%_of_strain_under_uniaxial_stress": {"[1 0 0]": {"HSE06": 55, "DD-r²SCAN": 62, "HSEsol": 55}, "[0 1 0]": {"HSE06": -12, "DD-r²SCAN": -16, "HSEsol": -6}}}}, {"charge": -1, "net_spin_μB": 0, "structure_in_HSE06": {"point_group_within_0.1_Å": "-42m", "in_words": "One B has 4 O at 1.50 Å, and lies on a site of Si, which in the perfect crystal has 4 neighbours at a mean 1.62 Å.", "nearest_atoms_Å": ["B 0.00 0.00 0.00", "O 0.00 -1.14 -0.98", "O -1.14 0.00 0.98", "O 0.00 1.14 -0.98", "O 1.14 0.00 0.98"]}, "Bader_charges_and_volumes_in_HSE06": "B +2.42 e and 1.3 Å³", "elastic_dipole_eV": {"HSE06": [-8.1, -8.1, -12.9, 0.0, 0.0, 0.0], "DD-r²SCAN": [-8.5, -8.5, -13.4, 0.0, 0.0, 0.0], "r²SCAN": [-8.1, -8.1, -12.7, 0.0, 0.0, 0.0], "HSEsol": [-8.6, -8.6, -13.4, 0.0, 0.0, 0.0]}, "relaxation_volume_Å3": {"HSE06": -6.3, "DD-r²SCAN": -6.2, "r²SCAN": -6.3, "HSEsol": -6.4}, "relaxation_volume_with_the_Fermi_level_at_the_conduction_band_Å3": {"HSE06": -10.3, "DD-r²SCAN": -10.1, "r²SCAN": -10.2, "HSEsol": -10.0}, "slopes_of_the_formation_energy": {"meV_per_%_of_biaxial_strain": {"(0 0 1)": {"HSE06": 83, "DD-r²SCAN": 88, "r²SCAN": 84, "HSEsol": 91}}, "meV_per_%_of_strain_under_uniaxial_stress": {"[1 0 0], [0 1 0]": {"HSE06": 39, "DD-r²SCAN": 42, "r²SCAN": 40, "HSEsol": 43}}}}], "levels": [{"transition": "(0/-1)", "above_the_valence_band_eV": {"HSE06": 1.17, "DD-r²SCAN": 1.98, "HSEsol": 1.09}, "growth_of_its_distance_from_the_valence_band_meV_per_GPa": {"HSE06": -4, "DD-r²SCAN": -6, "HSEsol": -4}, "growth_of_its_distance_from_the_conduction_band_meV_per_GPa": {"HSE06": 29, "DD-r²SCAN": 30, "HSEsol": 26}}], "agreement_of_the_methods": "Each of the defect's volumes and slopes has 3 to 4 methods. Of the 10 that aren't close to zero, they agree on every sign, and their range is a median 10% of the largest size. They agree on the order of the charges' volumes.", "series_in_HSE06": {"hydrostatic_pressure": {"volume_change_%": [-1.5, 0.0, 1.5], "pressure_GPa": [3.61, 0.0, -3.33], "band_gap_eV": [7.323, 7.238, 7.152], "charge_0": {"change_in_formation_energy_meV": [-127, 0, 117], "mean_distance_from_B_to_its_3_nearest_O_Å": [1.448, 1.452, 1.455]}, "charge_-1": {"change_in_formation_energy_meV": [-144, 0, 131], "mean_distance_from_B_to_its_4_nearest_O_Å": [1.496, 1.503, 1.509]}, "(0/-1)_above_the_valence_band_eV": [1.151, 1.168, 1.182]}, "biaxial_strain_on_(0 0 1)": {"strain_%": [-2.0, -1.0, 0.0, 1.0, 2.0], "stress_GPa": [-9.11, -4.33, 0.0, 3.88, 7.31], "volume_change_per_unit_strain": 1.39, "band_gap_eV": [7.374, 7.32, 7.238, 7.15, 7.062], "rise_of_the_valence_top_beyond_its_mean_slope_meV": [-2, 1, 0, 5, 11], "charge_0": {"change_in_formation_energy_meV": [-131, -55, 0, 36, 53], "mean_distance_from_B_to_its_3_nearest_O_Å": [1.445, 1.449, 1.452, 1.455, 1.458]}, "charge_-1": {"change_in_formation_energy_meV": [-210, -96, 0, 67, 111], "mean_distance_from_B_to_its_4_nearest_O_Å": [1.493, 1.498, 1.503, 1.507, 1.509]}, "(0/-1)_above_the_valence_band_eV": [1.088, 1.127, 1.168, 1.199, 1.226]}, "uniaxial_stress_along_[1 0 0]_unless_another_is_named": {"strain_%": [-1.0, 0.0, 1.0], "stress_GPa": [-4.05, 0.0, 3.74], "volume_change_per_unit_strain": 0.66, "band_gap_eV": [7.277, 7.238, 7.197], "charge_0": {"direction": ["[1 0 0]", null, "[0 1 0]"], "change_in_formation_energy_meV": [-59, 0, -16], "mean_distance_from_B_to_its_3_nearest_O_Å": [1.449, 1.452, 1.453]}, "charge_-1": {"change_in_formation_energy_meV": [-44, 0, 33], "mean_distance_from_B_to_its_4_nearest_O_Å": [1.501, 1.503, 1.504]}, "(0/-1)_above_the_valence_band_eV": [1.182, 1.168, 1.217]}}, "run_times": ["HSE06 relaxation and search for lower states of the perfect supercell, in the DFT code (180 atoms): 38 s on one H200.", "HSE06 relaxation and search for lower states, in the DFT code (180 atoms): 55 s on one H100.", "HSE06 relaxations and searches for lower states under strain of the perfect supercell, in the DFT code, 4 runs (180 atoms): 69 to 143 s each on one H200.", "HSE06 relaxations and searches for lower states under strain, in the DFT code (180 atoms): 295 s on one H100.", "HSE06 relaxation and search for lower states, in the DFT code (180 atoms): 45 s on one H200.", "HSE06 relaxations and searches for lower states under strain, in the DFT code (180 atoms): 270 s on one H200.", "DD-r²SCAN relaxation and search for lower states of the perfect supercell, in the DFT code (180 atoms): 55 s on one H200.", "DD-r²SCAN relaxation and search for lower states, in the DFT code, 2 runs (180 atoms): 63 to 71 s each on one H200.", "r²SCAN relaxation and search for lower states of the perfect supercell, in the DFT code (180 atoms): 201 s on 16 vCPUs (AMD EPYC).", "r²SCAN relaxation and search for lower states, in the DFT code, 2 runs (180 atoms): 272 to 442 s each on 16 vCPUs (AMD EPYC).", "HSEsol relaxation and search for lower states of the perfect supercell, in the DFT code (180 atoms): 69 s on one H100.", "HSEsol relaxation and search for lower states, in the DFT code, 2 runs (180 atoms): 63 to 67 s each on one H200."]}